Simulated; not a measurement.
{"material": "I-42d AgInTe₂(001) on P6₃mc CdS(10-10)", "family": "junctions of semiconductors and insulators", "design": {"substrate": "CdS", "film": "AgInTe2", "fit": 1}, "method": "One abrupt interface between two stoichiometric slabs in vacuum, at 0 K, with the film strained to the substrate. Indices are on the axes of each space group's standard setting. Each crystal was relaxed beforehand in r²SCAN+rVV10 in VASP. The learned potential PET-MAD ranked its faces and endings, and with D3 chose the arrangement, and but for magnetic metals and some other magnets set the film's thinning and inner displacements and each slab's far face, which DFT holds as they are. r²SCAN+rVV10 in our DFT code (PAW, 480 eV, dipole correction) relaxed up to 6 Å on each side of the interface, and the same atoms of each slab alone, for up to three pairs of endings. The values are those of the pair with the highest work of separation less the cost of its two cuts, which is the potential's less what the bare slabs gain in DFT. Band edges are those of the unstrained bulk crystals in HSE06, plus any spin–orbit shift from r²SCAN in VASP, lined up by the atoms' potentials in each slab's middle, and followed to the interface along any field there.", "check_against_measurements": {"summary": "The valence offsets were compared with published measurements on 103 pairs, whatever face was measured, and the conduction offsets on 40, many of them derived from measured gaps. They were 0.91 and 0.93 eV off (root mean square). Half of the valence offsets were within 0.38 eV, but 19 missed by over 1 eV, and the worst by 3.9 eV. Sorted afterwards, those with a face that is said to be made neutral by a partly filled plane, or with a warning of a field, did no better than predicting no change, and those with a gap of over 6 eV were about 1.2 eV off. The work and the dipole are unchecked. About a fifth of the library was added after this comparison: most of its magnets, ordered alloys and semimetals, every crystal of over 24 atoms, and those with Pr, Nd or a noble gas.", "properties": {"valence offset": {"bar": "missed, with a mean error in a change of 0.92 eV, against a bar of 0.35 and 1.76 for predicting no change", "least_change_taken_as_resolved": "0.95 eV"}, "conduction offset": {"bar": "missed, with a mean error in a change of 0.70 eV, against a bar of 0.35 and 1.42 for predicting no change", "least_change_taken_as_resolved": "0.95 eV"}}}, "known_limit": "Our DFT code often warns that a k-mesh, which is shifted off Γ, lacks the crystal's symmetry. For 107 bulk crystals with that warning, the HSE06 gaps were within 0.1 eV of VASP's. Its effect on the slabs is untested.", "warnings": ["Nothing tests how far the two crystals would react in time, or whether this interface could be grown. Other faces, endings or oxygen contents can give very different values."], "caution": "Some of these results are doubtful; see the notes after them.", "substrate": {"formula": "CdS", "space_group": "P6_3mc", "lattice_lengths_A": [4.149, 4.149, 6.761], "face": "(10-10)", "cells_in_the_ending": 1, "outer_planes_before_relaxing": "CdS, CdS at 1.2 Å", "on_the_relaxed_bare_face": "each element's outermost atom lies at a depth of 0.0 Å for S and 0.8 Å for Cd", "hse06_gap_eV": 2.19, "r2scan_rvv10_gap_without_spin_orbit_coupling_eV": 1.59, "spin_orbit_coupling_included": true, "bare_ionisation_energy_eV": 6.74, "bare_electron_affinity_eV": 4.55}, "film": {"formula": "AgInTe2", "space_group": "I-42d", "lattice_lengths_A": [6.496, 6.496, 12.691], "face": "(001)", "cells_in_the_ending": 1, "outer_planes_before_relaxing": "Te, AgIn at 1.6 Å (the cut goes through a plane of Te₂, and leaves it partly filled, with Te)", "on_the_relaxed_bare_face": "each element's outermost atom lies at a depth of 0.0 Å for Te, 1.8 Å for Ag and 2.1 Å for In", "note": "The lattice lengths are the unstrained crystal's, and the bare levels the strained film's.", "hse06_gap_eV": 0.8, "r2scan_rvv10_gap_without_spin_orbit_coupling_eV": 0.55, "spin_orbit_coupling_included": true, "bare_ionisation_energy_eV": 5.75, "bare_electron_affinity_eV": 4.96}, "fit": "2 cells of AgInTe₂(001) on 3 of CdS(10-10), with [010] along [0001], in 84.2 Å² and 128 atoms; the film is strained by +4.1% and −4.2% in the plane and +0.4% along its normal", "values": {"valence_offset_eV": 0.62, "conduction_offset_eV": -0.77, "work_of_separation_J_per_m2": 0.5, "shortest_distance_across_A": 2.44, "interface_dipole_eV": -0.36, "alignment": "straddling (type I), with the lower conduction edge in AgInTe₂ and the higher valence edge in AgInTe₂"}, "standard_errors": {}, "definitions": {"valence_offset_eV": "The film's valence edge less the substrate's.", "conduction_offset_eV": "The film's conduction edge less the substrate's.", "work_of_separation_J_per_m2": "The energy to part the interface into two relaxed slabs, with the film still strained.", "shortest_distance_across_A": "The shortest distance between an atom of the substrate and one of the film.", "interface_dipole_eV": "How far joining raises the film's levels against the substrate's, from where a common vacuum level puts them."}, "search": ["the learned potential PET-MAD, with D3's dispersion, relaxed 32 placings, and has a work of separation of 0.46 J/m² for this one", "CdS ends, before relaxing and in one cell of its face, in CdS, CdS at 1.2 Å", "AgInTe₂ ends, before relaxing and in one cell of its face, in Te, AgIn at 1.6 Å (the cut goes through a plane of Te₂, and leaves it partly filled, with Te)"], "other_endings": [], "bonding": "shortest distance across 2.44 Å (Ag–S, the film's atom first); contacts within 1.17 times their covalent radii and 0.7 Å of both atoms' shortest: Ag–S 2.4 per nm² at 2.44–2.54 Å, Te–Cd 3.6 per nm² at 2.81–3.07 Å", "structure": {"cell_A": [[0.0, 6.761, 0.0], [-12.448, 0.0, 0.0], [0.0, 0.0, 57.6]], "symbols": "Cd S Cd S Cd S Cd S Cd S Cd S Cd S Cd S Cd S Cd S Cd S Cd S Cd S Cd S Cd S Cd S Cd S Cd S Cd S Cd S Cd S Cd S Cd S Cd S Cd S Cd S Cd S Cd S Cd S Cd S Cd S Cd S Cd S Cd S Cd S Cd S Te Ag In Te Te Ag In Te Te Ag In Te Te Ag In Te Te Ag In Te Te Ag In Te Te Ag In Te Te Ag In Te Te Ag In Te Te Ag In Te Te Ag In Te Te Ag In Te Te Ag In Te Te Ag In Te", "substrate_atoms": 72, "positions_from_the_learned_potential_A": [[-6.22, 6.3, 7.72], [-6.22, 4.02, 6.97], [-8.3, 3.36, 8.21], [-8.3, 0.77, 8.36], [-4.15, 6.71, 10.77], [-4.15, 4.18, 10.67], [-6.22, 3.38, 11.9], [-6.22, 0.84, 11.9], [-6.22, 0.0, 14.29], [-6.22, 4.22, 14.29], [-8.3, 3.38, 15.49], [-8.3, 0.84, 15.49], [-4.15, 0.0, 17.89], [-4.15, 4.22, 17.89], [-6.22, 3.38, 19.09], [-6.22, 0.84, 19.09], [-6.22, 0.0, 21.48], [-6.22, 4.22, 21.48], [-8.3, 3.32, 22.53], [-8.3, 0.82, 22.66], [-4.33, 6.75, 25.16], [-4.25, 4.18, 25.1], [-6.37, 3.14, 26.04], [-6.32, 0.73, 26.53], [-2.07, 6.3, 7.72], [-2.07, 4.02, 6.97], [-4.15, 3.36, 8.21], [-4.15, 0.77, 8.36], [-12.45, 6.71, 10.77], [-12.45, 4.18, 10.67], [-2.07, 3.38, 11.9], [-2.07, 0.84, 11.9], [-2.07, 0.0, 14.29], [-2.07, 4.22, 14.29], [-4.15, 3.38, 15.49], [-4.15, 0.84, 15.49], [-0.0, 0.0, 17.89], [-0.0, 4.22, 17.89], [-2.07, 3.38, 19.09], [-2.07, 0.84, 19.09], [-2.07, 0.0, 21.48], [-2.07, 4.22, 21.48], [-4.16, 3.36, 22.68], [-4.16, 0.81, 22.72], [-12.38, 6.76, 25.16], [-12.35, 4.2, 25.09], [-2.11, 3.28, 26.07], [-2.13, 0.77, 26.18], [-10.37, 6.3, 7.72], [-10.37, 4.02, 6.97], [-12.45, 3.36, 8.21], [-12.45, 0.77, 8.36], [-8.3, 6.71, 10.77], [-8.3, 4.18, 10.67], [-10.37, 3.38, 11.9], [-10.37, 0.84, 11.9], [-10.37, 0.0, 14.29], [-10.37, 4.22, 14.29], [-12.45, 3.38, 15.49], [-12.45, 0.84, 15.49], [-8.3, 0.0, 17.89], [-8.3, 4.22, 17.89], [-10.37, 3.38, 19.09], [-10.37, 0.84, 19.09], [-10.37, 0.0, 21.48], [-10.37, 4.22, 21.48], [-12.43, 3.37, 22.69], [-12.44, 0.82, 22.72], [-8.29, 0.07, 25.08], [-8.28, 4.28, 24.82], [-10.22, 3.33, 26.2], [-10.33, 0.83, 26.45], [-7.8, 1.24, 50.63], [-9.54, 1.8, 48.71], [-0.98, 6.6, 48.46], [-8.49, 4.39, 47.32], [-11.45, 1.11, 46.94], [-6.98, 2.89, 45.54], [-9.89, 6.02, 45.51], [-8.31, 0.98, 43.94], [-11.5, 4.4, 43.94], [-0.56, 6.07, 42.3], [-9.9, 2.69, 42.38], [-11.44, 1.01, 40.75], [-8.37, 4.38, 40.76], [-9.91, 6.07, 39.17], [-0.57, 2.69, 39.16], [-11.42, 4.36, 37.57], [-8.39, 1.02, 37.57], [-9.9, 2.69, 35.93], [-0.57, 6.07, 36.02], [-8.33, 4.39, 34.39], [-11.48, 1.0, 34.39], [-0.59, 2.68, 32.76], [-9.93, 6.07, 32.84], [-8.09, 0.59, 31.08], [-11.44, 4.38, 31.25], [-2.06, 0.07, 28.52], [-9.11, 3.09, 30.56], [-8.24, 4.14, 28.23], [-1.57, 1.24, 50.63], [-3.32, 1.8, 48.71], [-7.2, 6.6, 48.46], [-2.27, 4.39, 47.32], [-5.22, 1.11, 46.94], [-0.75, 2.89, 45.54], [-3.66, 6.02, 45.51], [-2.08, 0.98, 43.94], [-5.28, 4.4, 43.94], [-6.79, 6.07, 42.3], [-3.68, 2.69, 42.38], [-5.22, 1.01, 40.75], [-2.14, 4.38, 40.76], [-3.68, 6.07, 39.17], [-6.79, 2.69, 39.16], [-5.19, 4.36, 37.57], [-2.17, 1.02, 37.57], [-3.67, 2.69, 35.93], [-6.79, 6.07, 36.02], [-2.1, 4.39, 34.39], [-5.25, 1.0, 34.39], [-6.87, 2.64, 32.67], [-3.79, 6.0, 32.81], [-1.96, 0.7, 31.21], [-5.32, 4.4, 31.08], [-8.7, 0.15, 28.31], [-3.01, 3.1, 30.37], [-1.3, 4.15, 28.6]], "relaxed_positions_A": [[-6.22, 6.3, 7.72], [-6.22, 4.02, 6.97], [-8.3, 3.36, 8.21], [-8.3, 0.77, 8.36], [-4.15, 6.71, 10.77], [-4.15, 4.18, 10.67], [-6.22, 3.38, 11.9], [-6.22, 0.84, 11.9], [-6.22, 0.0, 14.29], [-6.22, 4.22, 14.29], [-8.3, 3.38, 15.49], [-8.3, 0.84, 15.49], [-4.15, 0.0, 17.89], [-4.15, 4.22, 17.89], [-6.22, 3.38, 19.09], [-6.22, 0.84, 19.09], [-6.22, 0.0, 21.48], [-6.22, 4.22, 21.48], [-8.3, 3.32, 22.53], [-8.3, 0.82, 22.67], [-4.32, 6.76, 25.16], [-4.26, 4.19, 25.09], [-6.36, 3.14, 26.03], [-6.31, 0.73, 26.54], [-2.07, 6.3, 7.72], [-2.07, 4.02, 6.97], [-4.15, 3.36, 8.21], [-4.15, 0.77, 8.36], [-12.45, 6.71, 10.77], [-12.45, 4.18, 10.67], [-2.07, 3.38, 11.9], [-2.07, 0.84, 11.9], [-2.07, 0.0, 14.29], [-2.07, 4.22, 14.29], [-4.15, 3.38, 15.49], [-4.15, 0.84, 15.49], [0.0, 0.0, 17.89], [0.0, 4.22, 17.89], [-2.07, 3.38, 19.09], [-2.07, 0.84, 19.09], [-2.07, 0.0, 21.48], [-2.07, 4.22, 21.48], [-4.16, 3.36, 22.67], [-4.16, 0.82, 22.72], [-12.39, 6.76, 25.16], [-12.36, 4.2, 25.08], [-2.11, 3.28, 26.04], [-2.13, 0.78, 26.21], [-10.37, 6.3, 7.72], [-10.37, 4.02, 6.97], [-12.45, 3.36, 8.21], [-12.45, 0.77, 8.36], [-8.3, 6.71, 10.77], [-8.3, 4.18, 10.67], [-10.37, 3.38, 11.9], [-10.37, 0.84, 11.9], [-10.37, 0.0, 14.29], [-10.37, 4.22, 14.29], [-12.45, 3.38, 15.49], [-12.45, 0.84, 15.49], [-8.3, 0.0, 17.89], [-8.3, 4.22, 17.89], [-10.37, 3.38, 19.09], [-10.37, 0.84, 19.09], [-10.37, 0.0, 21.48], [-10.37, 4.22, 21.48], [-12.43, 3.37, 22.67], [-12.44, 0.82, 22.72], [-8.29, 0.07, 25.1], [-8.29, 4.29, 24.83], [-10.23, 3.32, 26.17], [-10.34, 0.83, 26.46], [-7.77, 1.26, 50.64], [-9.52, 1.81, 48.72], [-0.96, 6.61, 48.47], [-8.47, 4.4, 47.33], [-11.42, 1.12, 46.94], [-6.95, 2.9, 45.55], [-9.87, 6.03, 45.52], [-8.28, 0.99, 43.94], [-11.48, 4.41, 43.95], [-0.54, 6.09, 42.31], [-9.88, 2.71, 42.39], [-11.42, 1.02, 40.76], [-8.34, 4.39, 40.76], [-9.89, 6.08, 39.17], [-0.55, 2.7, 39.17], [-11.39, 4.37, 37.58], [-8.37, 1.03, 37.58], [-9.88, 2.71, 35.94], [-0.55, 6.09, 36.03], [-8.3, 4.4, 34.39], [-11.46, 1.01, 34.4], [-0.58, 2.66, 32.76], [-9.9, 6.08, 32.83], [-8.08, 0.6, 31.07], [-11.44, 4.39, 31.27], [-2.04, -0.01, 28.52], [-9.12, 3.09, 30.56], [-8.23, 4.15, 28.25], [-1.55, 1.26, 50.64], [-3.29, 1.81, 48.72], [-7.18, 6.61, 48.47], [-2.24, 4.4, 47.33], [-5.2, 1.12, 46.94], [-0.73, 2.9, 45.55], [-3.64, 6.03, 45.52], [-2.06, 0.99, 43.94], [-5.26, 4.41, 43.95], [-6.76, 6.09, 42.31], [-3.66, 2.71, 42.39], [-5.19, 1.02, 40.76], [-2.12, 4.39, 40.76], [-3.66, 6.08, 39.17], [-6.77, 2.7, 39.17], [-5.17, 4.37, 37.58], [-2.15, 1.03, 37.58], [-3.65, 2.71, 35.94], [-6.77, 6.09, 36.03], [-2.08, 4.4, 34.39], [-5.23, 1.01, 34.4], [-6.85, 2.64, 32.68], [-3.77, 6.0, 32.8], [-1.95, 0.71, 31.2], [-5.32, 4.41, 31.08], [-8.78, 0.11, 28.34], [-3.03, 3.09, 30.32], [-1.27, 4.11, 28.58]], "largest_force_eV_per_A": 0.043}, "notes_on_the_results": {"warnings": ["AgInTe₂'s bare levels, and so the dipole, are those of its partly filled plane, and may be far from a real surface's. So may the line-up, where the crystals hardly bond.", "The joined cell has rearranged, moving an atom of Ag in AgInTe₂ by 2.5 Å, and another search could end elsewhere."]}, "run_times": ["structure search with the learned potential PET-MAD and D3 (128 atoms): 181 s on 16 vCPUs (Intel Xeon).", "r²SCAN+rVV10 potentials and edges of a bulk crystal in our DFT code, 2 runs (4 to 8 atoms): 5 to 6 s each on 16 vCPUs (AMD EPYC, Intel Xeon).", "HSE06 band edges of a bulk crystal in our DFT code, 2 runs (4 to 8 atoms): 16 to 23 s each on 16 vCPUs (AMD EPYC, Intel Xeon).", "r²SCAN+rVV10 relaxation of a slab in our DFT code, 3 runs (56 to 128 atoms): 49 to 356 s each on 16 vCPUs (AMD EPYC, Intel Xeon).", "r²SCAN+rVV10 single point of a slab in our DFT code, 3 runs (56 to 128 atoms): 43 to 162 s each on 16 vCPUs (AMD EPYC)."]}